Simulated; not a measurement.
{"series": "Adsorption of compounds of Co on hydroxylated monoclinic HfO₂(-111), with 2.3 terminal OH and 2.3 bridging OH per nm²", "what_changes": "the ligands", "about": "These values are gathered from the members' own records, and the series may have further members that aren't given here. A pair of members is compared in the methods that have both. The methods disagree on it if two put it in opposite orders, each by more than any stated margin, and it's otherwise too close to tell if one is within that margin. Signs are counted likewise. A percentage is null where the mean size is within the margin. Agreement between methods doesn't show that they're right.", "quantities": [{"quantity": "adsorption energy, in eV", "methods_and_checks": ["Plane-wave PAW DFT, with one adsorbate in a periodic slab's cell. A learned potential proposed the poses, r²SCAN+rVV10 relaxed the best, and the other functionals took its lowest structure, which they relaxed again on metals and left as it was elsewhere, so another form may be lower in them. Each value is for the lowest structure found in which the adsorbate stays whole, counted from the clean slab and the free adsorbate, and is negative for binding. A member that reacted in every start, or in effect in its lowest structure, is missing. Reactions weren't searched for and no barrier was calculated, so a member with no remark on a lower product may be only metastable too. Members can also differ in their cell, as each one's coverage shows, and unlike surfaces in their slab's thickness and in how fully they're ended."], "members": [{"member": "Co(CO)3(NO)", "note": "0.8 per nm²; O bonded to the surface's Hf at 2.26 Å, with 1 O–H bond of the slab opened; its class is unchecked against measurements", "r²SCAN+rVV10": -1.03, "rev-vdW-DF2": -0.6, "RPBE-D3": -0.17, "HSE06-D3": -0.97, "ωB97M-V": -0.9}, {"member": "CoCp(CO)2", "note": "0.8 per nm²; O bonded to the surface's Hf at 2.20 Å, with 1 Hf–O and 1 O–H bonds of the slab opened; its class is unchecked against measurements", "r²SCAN+rVV10": -1.1, "rev-vdW-DF2": -0.7, "RPBE-D3": -0.27, "HSE06-D3": -1.03, "ωB97M-V": -0.99}, {"member": "CoCp2", "note": "0.8 per nm²; C bonded to the surface's Hf at 2.69 Å; its class is unchecked against measurements", "r²SCAN+rVV10": -1.0, "rev-vdW-DF2": -0.8, "RPBE-D3": -0.82, "HSE06-D3": -1.02, "ωB97M-V": -0.96}], "agreement": {"margin": 0.05, "all methods": {"on_each_member's_sign": {"agree": 3, "disagree": 0}, "on_each_pair's_order": {"agree": 1, "disagree": 1, "too_close_to_tell": 1}}, "rev-vdW-DF2 against r²SCAN+rVV10": {"on_each_member's_sign": {"agree": 3, "disagree": 0}, "on_each_pair's_order": {"agree": 1, "disagree": 1, "too_close_to_tell": 1}, "mean_difference": 0.343, "mean_absolute_difference_as_percent_of_the_mean_size": 32.9, "mean_absolute_difference_in_changes_between_members_as_percent_of_their_mean_size": 230.0}, "RPBE-D3 against r²SCAN+rVV10": {"on_each_member's_sign": {"agree": 3, "disagree": 0}, "on_each_pair's_order": {"agree": 1, "disagree": 1, "too_close_to_tell": 1}, "mean_difference": 0.623, "mean_absolute_difference_as_percent_of_the_mean_size": 59.7, "mean_absolute_difference_in_changes_between_members_as_percent_of_their_mean_size": 680.0}, "HSE06-D3 against r²SCAN+rVV10": {"on_each_member's_sign": {"agree": 3, "disagree": 0}, "on_each_pair's_order": {"agree": 1, "disagree": 0, "too_close_to_tell": 2}, "mean_difference": 0.0367, "mean_absolute_difference_as_percent_of_the_mean_size": 4.8, "mean_absolute_difference_in_changes_between_members_as_percent_of_their_mean_size": 90.0}, "ωB97M-V against r²SCAN+rVV10": {"on_each_member's_sign": {"agree": 3, "disagree": 0}, "on_each_pair's_order": {"agree": 1, "disagree": 0, "too_close_to_tell": 2}, "mean_difference": 0.0933, "mean_absolute_difference_as_percent_of_the_mean_size": 8.9, "mean_absolute_difference_in_changes_between_members_as_percent_of_their_mean_size": 90.0}}}]}